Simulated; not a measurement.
{"formula": "K6BaO4", "space_group": "P6_3mc", "property": "Bader charges", "method": {"name": "r²SCAN, with Bader's analysis of the density", "program": "our DFT code", "known_error": "In our tests on over 100 crystals, our DFT code's and VASP's mean charges of an element differed by 0.01 e in the median, and by about 0.3 e at most, in perchlorates, where our DFT code's match a calculation with all the electrons."}, "notes": ["A Bader charge is not an oxidation state: in a salt it's usually smaller, and in an alloy it also counts how the atoms share the space.", "Our own script averages the atoms' charges, and gives any maximum of the density on a bond between two like atoms of a non-metal or metalloid to those atoms.", "The remaining notes are on the crystal's structure and ground state.", "The gap in r²SCAN is typically 20 to 30% too narrow, by our tests."], "values": {"mean_charges_e": {"K": 0.78, "Ba": 1.34, "O": -1.5}, "mean_basin_volumes_Å3": {"K": 21.2, "Ba": 24.1, "O": 22.0}}, "structure": {"cell": {"a": 9.074, "c": 6.768}, "sites": [["K", "6c", 0.1358, 0.8642, 0], ["K", "6c", 0.461, 0.539, 0.3282], ["Ba", "2b", "1/3", "2/3", 0.7287], ["O", "2b", "1/3", "2/3", 0.0926], ["O", "6c", 0.1833, 0.8167, 0.6028]], "relaxed_in": "r²SCAN", "starting_structure": "a guess, made by putting other elements into another crystal's structure, and relaxing or resizing it with learned potentials"}, "ground_state": {"method": "r²SCAN", "program": "our DFT code", "energy_above_hull_meV_per_atom": 32, "magnetic_order": "none"}, "notes_on_the_results": {"notes": ["The remaining notes are on the crystal's structure and ground state.", "Another structure of this formula, one built by analogy in space group P4_2/nmc, lies 32 meV per atom below the crystal."]}, "run_times": {"this_property": ["Our DFT code, r²SCAN single point with Bader charges (22 atoms, 96 k-points): 78 s on 4 vCPUs (Intel Xeon)."]}}